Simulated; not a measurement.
{"formula": "Y5Ag2In4", "space_group": "Pbam", "property": "orbital make-up of the electronic states", "method": {"name": "r²SCAN, with Löwdin's projections of the states", "program": "our DFT code", "known_error": "In our tests on 61 crystals, our DFT code and VASP agreed within 0.05 eV on a centre and 1 point on a share nine times in ten, but another choice of orbitals often changes a share by 10 to 60% of itself, and typically moves a centre by 0.1 eV, or by 0.3 for an early metal's d and 0.7 for a metal's p."}, "notes": ["Our DFT code projects the states on free atoms' orbitals, made orthogonal by Löwdin's method, and our own script averages over energy, so counts and shares are approximate.", "A shell's centre is the mean energy of the middle 80% of its filled states, over all its element's atoms, and its marks are the means around their 10% and 90% points. Its count includes its share of the bonds, so a formally empty shell has one too.", "Energies are from the Fermi level, and states are counted down to −12 eV, or −17 for Y 4d, In 5s and In 5p. A shell may have gaps between its marks, so its centre is a mean and needn't be a level. Weight in a distant band can pull a mark far out, and the centre too.", "Densities of states are of both spins, and are converged to about 5%, except beside narrow peaks and in dips. Those at the Fermi level are averaged over about 0.1 eV, so beside a steep edge they take in its tail.", "The rest of the states lies in shells that aren't named, such as most elements' outer s, or in no orbital, as between the atoms. Most metals' empty p shells aren't projected on, so their neighbours' counts and shares take in part of that weight.", "The d shell of Y is wide enough to take in part of the neighbours' states, so its weight in the filled states and at the Fermi level can be too high.", "These states are calculated without spin–orbit coupling, which would split In 5p."], "caution": "The crystal's structure or ground state is in some doubt; see the notes after the results.", "structure": {"cell": {"a": 8.191, "b": 18.333, "c": 3.688}, "sites": [["Y", "2a", 0, 0, 0], ["Y", "4g", 0.1206, 0.422, 0], ["Y", "4g", 0.2285, 0.2135, 0], ["Ag", "4h", 0.0212, 0.3034, 0.5], ["In", "4h", 0.0897, 0.8497, 0.5], ["In", "4h", 0.2095, 0.5676, 0.5]], "relaxed_in": "r²SCAN", "starting_structure": "a guess, made by putting other elements into another crystal's structure, and relaxing or resizing it with learned potentials"}, "values": {"filled_shells": {"Y 4d": {"electrons_per_atom": 2.1, "centre_eV": -1.98, "lower_mark_eV": -5.7, "upper_mark_eV": -0.2}, "Ag 4d": {"electrons_per_atom": 9.7, "centre_eV": -5.59, "lower_mark_eV": -6.0, "upper_mark_eV": -5.1}, "In 5s": {"electrons_per_atom": 1.2, "centre_eV": -5.78, "lower_mark_eV": -7.3, "upper_mark_eV": -3.0}, "In 5p": {"electrons_per_atom": 2.4, "centre_eV": -2.09, "lower_mark_eV": -5.2, "upper_mark_eV": -0.6}}, "states_at_the_fermi_level_per_eV_per_atom": 0.62, "mean_states_per_eV_per_atom_in_ranges_from_the_fermi_level": {"−1.5 to 0 eV": 0.59, "−0.3 to 0 eV": 0.61, "0 to 0.3 eV": 0.51, "0 to 1.5 eV": 0.69}, "shares_at_the_fermi_level_percent": {"Y 4d": 68, "In 5p": 19, "Ag 4d": 2, "In 5s": 2, "the rest": 10}, "states_at_the_fermi_level_per_eV_per_atom_of_its_element": {"Y 4d": 0.92, "Ag 4d": 0.066, "In 5s": 0.028, "In 5p": 0.32}}, "ground_state": {"method": "r²SCAN", "program": "our DFT code", "energy_above_hull_meV_per_atom": 6, "magnetic_order": "ferromagnetic", "kind_of_order_is_decided_in_this_method": false}, "notes_on_the_results": {"notes": ["Within 1.5 eV of the Fermi level the density of states, per eV and atom and averaged over about 0.1 eV, is highest (0.94) at the upper end of that range. Within 1.5 eV of the Fermi level it is lowest (0.46) at +0.25 eV.", "The remaining notes are on the crystal's structure and ground state.", "The magnetic order is undecided, since the lowest states are too close to rank with confidence. DFT often gives a metal weak moments that the real one lacks, so this one's may not be real."]}, "run_times": {"this_property": ["Our DFT code, r²SCAN single point with density of states (22 atoms, 150 k-points, 576-point k-mesh for the density of states, spin-polarised): 5.5 min on 16 vCPUs (AMD EPYC)."]}}